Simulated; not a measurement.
{"property": "segregation of a dopant, solute or vacancy to a planar fault", "host": "Ru", "host_structure": "hcp", "fault": "I1 stacking fault on (0 0 0 1)", "guest": "interstitial H", "series": ["Interstitials at the I1 stacking fault on (0 0 0 1) in hcp Ru"], "definition": "A segregation energy is that of the cell with the guest at a site, less that with it at the reference, 9.6 Å from the fault's middle. A negative one means that the fault binds the guest.", "method": "r²SCAN, with plane waves and PAW, in a fixed periodic cell of 132 sites, in which the faults lie 23 Å apart and the guest 9.4 Å from its images. The learned potential PET-MAD, which knows no charge, relaxed 12 starts, in the empty spheres near the fault and far from it. r²SCAN relaxed every atom from 6 starts, among them the potential's lowest forms, keeping each start's symmetry. The plane waves faded out smoothly about a cutoff of 510 eV, with Gaussian smearing of 0.2 eV, and energies are taken to zero width. It was relaxed on 4×4×1 k-points, and its energy is on 7×7×2. The DFT code's search for lower electronic states ran on each final structure, on the coarser mesh, and included magnetic ones. PBEsol and RPBE repeated the main sites as single points on r²SCAN's structures, at 480 and 480 eV. The structures were scaled by 0.996 for PBEsol and 1.011 for RPBE, which brings the pure host to that functional's own volume. There is no spin–orbit coupling, and no vibration or temperature. Neighbours are listed out to 3.22 Å, or to 1.22 times the nearest one's distance if that is more.", "known_errors": "These segregation energies haven't been checked against measurements. Wider or longer cells, or denser k-meshes, moved the energies of ten substitutional solutes in nonmagnetic elemental metals by 0.005 eV (5%) on average, and at most by 0.02. Larger cells weren't tried in compounds. A search with three times the starts and no symmetry changed one of 13 cases drawn at random, none of them an interstitial, by over 0.01 eV. That was Ni in TiN, by 0.06, which can leave its site in several directions. A metal's expansion is an estimate, corrected by the finer mesh's stress and a guessed stiffness, and can differ by 0.05 Å from its relaxed structure's.", "segregation_energy_on_the_lowest_site_found_in_the_fault's_own_layers_eV": {"r2SCAN": -0.084, "PBEsol": -0.082, "RPBE": -0.077}, "agreement": "The methods agree on the sign. They span 0.007, or 9% of their mean size.", "sites": [{"height_ang": -0.48, "segregation_energy_eV": {"r2SCAN": 0.178}, "r2SCAN": {"neighbours_ang": "3 Ru at 1.766, 1 Ru at 1.770, 1 Ru at 3.079, 2 Ru at 3.086, 3 Ru at 3.161, 2 Ru at 3.188, 4 Ru at 3.194", "bader_charge_e": -0.3, "segregation_on_the_coarser_mesh_eV": 0.186}}, {"height_ang": 1.02, "segregation_energy_eV": {"r2SCAN": -0.084, "PBEsol": -0.082, "RPBE": -0.077}, "r2SCAN": {"neighbours_ang": "1 Ru at 1.921, 2 Ru at 1.927, 3 Ru at 1.974, 1 Ru at 3.200", "bader_charge_e": -0.22, "segregation_on_the_coarser_mesh_eV": -0.078}}, {"height_ang": -1.6, "segregation_energy_eV": {"r2SCAN": 0.368}, "r2SCAN": {"neighbours_ang": "1 Ru at 1.730, 3 Ru at 1.751, 1 Ru at 2.674, 2 Ru at 3.151, 2 Ru at 3.157, 2 Ru at 3.162, 3 Ru at 3.171", "bader_charge_e": -0.28, "segregation_on_the_coarser_mesh_eV": 0.373}}, {"height_ang": -3.2, "segregation_energy_eV": {"r2SCAN": 0.04}, "r2SCAN": {"neighbours_ang": "3 Ru at 1.911, 3 Ru at 1.938", "bader_charge_e": -0.23, "segregation_on_the_coarser_mesh_eV": 0.044}}, {"height_ang": -9.61, "role": "the reference", "stands_at_eV": 0.0, "r2SCAN": {"neighbours_ang": "2 Ru at 1.924, 4 Ru at 1.934", "bader_charge_e": -0.23}}, {"height_ang": 10.19, "segregation_energy_eV": {"r2SCAN": 0.48}, "r2SCAN": {"neighbours_ang": "4 Ru at 1.735, 1 Ru at 2.620, 3 Ru at 3.158, 2 Ru at 3.167, 2 Ru at 3.172, 2 Ru at 3.177", "bader_charge_e": -0.28, "segregation_on_the_coarser_mesh_eV": 0.495}}], "relaxation_volume_at_the_reference_from_the_cell's_pressure_r2SCAN_ang3": 2.2, "clean_fault_r2SCAN": {"energy_mJ_per_m2": 353, "expansion_along_the_normal_ang": 0.04, "volume_for_each_site_ang3": 13.52}, "perfect_crystal_r2SCAN": {"space_group": "P6_3/mmc (194)", "unstrained_cell_to_which_the_indices_refer": {"a_ang": 2.704, "b_ang": 2.704, "c_ang": 4.263, "alpha": 90.0, "beta": 90.0, "gamma": 120.0}, "bulk_modulus_at_fixed_shape_and_sites_GPa": 338}, "structures_r2SCAN": {"about": "The atoms are those nearest the guest, in Å from it, with z along the fault's normal.", "cell_ang": [[8.113, -4.684, 0.0], [0.0, 9.368, 0.0], [-1.352, 0.781, 23.483]], "at_a_height_of_1.02_ang": ["H 0.000 0.000 0.000", "Ru -1.396 0.806 -1.046", "Ru 0.002 -1.620 -1.045", "Ru 1.403 0.808 -1.045", "Ru 1.375 -0.794 1.172", "Ru -1.376 -0.794 1.172", "Ru -0.001 1.589 1.172", "Ru 0.008 -0.004 -3.200", "Ru 0.006 3.129 -1.029", "Ru -2.707 -1.570 -1.029", "Ru 2.719 -1.570 -1.028", "Ru 2.708 1.565 1.156", "Ru -0.001 -3.128 1.156", "Ru -2.711 1.565 1.156", "Ru -0.002 -1.564 3.266", "Ru 1.353 0.784 3.266", "Ru -1.359 0.784 3.267", "Ru -2.699 -0.006 -3.194", "Ru -1.344 2.341 -3.194", "Ru 1.361 2.341 -3.194", "Ru -1.347 -2.349 -3.194", "Ru 2.716 -0.006 -3.194", "Ru 1.363 -2.349 -3.194", "Ru -2.706 3.108 -1.019", "Ru -1.339 -3.900 -1.019", "Ru 2.708 3.110 -1.019", "Ru 4.053 0.786 -1.019", "Ru 1.346 -3.903 -1.019", "Ru 2.705 -3.121 1.152", "Ru -2.706 -3.121 1.152"], "at_the_reference": ["H 0.000 0.000 0.000", "Ru -1.376 -0.801 1.080", "Ru 0.006 1.592 1.080", "Ru 1.387 -0.801 1.079", "Ru -1.380 0.797 -1.096", "Ru 0.001 -1.595 -1.095", "Ru 1.381 0.797 -1.095", "Ru -2.706 1.562 1.062", "Ru 2.718 1.562 1.062", "Ru 0.006 -3.135 1.062", "Ru -2.712 -1.566 -1.078", "Ru 2.712 -1.566 -1.078", "Ru 0.000 3.131 -1.078", "Ru -1.352 0.780 3.203", "Ru 1.362 0.780 3.204", "Ru 1.352 -0.781 -3.208", "Ru 0.005 -1.569 3.204", "Ru -1.361 -0.781 -3.208", "Ru -0.004 1.569 -3.208", "Ru -1.344 3.900 1.057", "Ru -4.050 -0.786 1.057", "Ru -2.700 -3.125 1.057", "Ru 1.356 3.900 1.057", "Ru 4.056 0.782 -1.074", "Ru -2.705 3.122 -1.073", "Ru -1.350 -3.904 -1.073", "Ru 1.351 -3.904 -1.074", "Ru 2.706 3.121 -1.073", "Ru 2.712 -3.125 1.057", "Ru 0.005 3.124 3.204"]}, "run_times": ["r²SCAN relaxation of the perfect crystal, in the DFT code (2 atoms): 19 s on 8 vCPUs (AMD EPYC).", "r²SCAN relaxation of a fault, with single points of it and of the perfect crystal, in the DFT code (11 atoms): 214 s on 16 vCPUs (AMD EPYC).", "a search of a guest's sites and forms on the learned potential PET-MAD (132 atoms): 34 s on 16 vCPUs (AMD EPYC).", "r²SCAN runs of the wide cell without a guest, in the DFT code, 2 runs (132 atoms): 188 to 324 s each on 16 vCPUs (AMD EPYC).", "r²SCAN relaxation and single point of a guest at one site, in the DFT code, 6 runs (133 atoms): 1,775 to 7,854 s each on 16 vCPUs (AMD EPYC, Intel Xeon).", "PBEsol search for the perfect crystal's volume, in the DFT code (2 atoms): 7 s on 8 vCPUs (AMD EPYC).", "PBEsol single points on r²SCAN's structures, in the DFT code, 2 runs (133 atoms): 1,004 to 1,201 s each on 16 vCPUs (AMD EPYC).", "RPBE search for the perfect crystal's volume, in the DFT code (2 atoms): 9 s on 8 vCPUs (AMD EPYC).", "RPBE single points on r²SCAN's structures, in the DFT code, 2 runs (133 atoms): 1,448 to 1,623 s each on 16 vCPUs (AMD EPYC)."]}